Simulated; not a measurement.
{"series": "Paramagnetic pairs with P on a site of Si in 4H-SiC, at the charge +2", "what_changes": "its partner (a small v is a vacancy)", "about": "These values are gathered from the members' own records, and the series may have further members that aren't given here. A pair of members is compared in the methods that have both. The methods disagree on it if two put it in opposite orders, each by more than any stated margin, and it's otherwise too close to tell if one is within that margin. Signs are counted likewise. A percentage is null where the mean size is within the margin. Agreement between methods doesn't show that they're right.", "quantities": [{"quantity": "the principal hyperfine coupling of ¹³C, for the shell and along the axis where it's largest in HSE06, in MHz", "methods_and_checks": ["These are calculated by DFT in VASP, in HSE06, a dielectric-dependent PBE0, r²SCAN and PBEsol, all at HSE06's static structure, with no spin–orbit coupling. Even in the hybrids, a small isotropic part can be off by tens of per cent or more for that reason, as each record's tests on radicals show. Each cell has one k-point. For the same spin density a coupling goes as 1/S. Against measured couplings, HSE06's median error in size was 7% for nuclei other than transition-metal guests' own, which passed our check, and 39% for those, which missed it: d³ and d⁵ ions were too small, and the d⁷ and d⁸ ions of Co, Ni and Cu too large."], "members": [{"member": "O_C, S = 1/2", "note": "on the hexagonal site of C and the quasi-cubic site of Si", "HSE06": 20.2, "DD-PBE0": 19.4, "r²SCAN": 26.0, "PBEsol": 17.6}, {"member": "v_C, S = 1/2", "note": "on the quasi-cubic site of C and the quasi-cubic site of Si", "HSE06": 31.3, "DD-PBE0": 31.0, "r²SCAN": 35.8, "PBEsol": 30.5}], "agreement": {"margin": 1.0, "all methods": {"on_each_member's_sign": {"agree": 2, "disagree": 0}, "on_each_pair's_order": {"agree": 1, "disagree": 0}}, "DD-PBE0 against HSE06": {"on_each_member's_sign": {"agree": 2, "disagree": 0}, "on_each_pair's_order": {"agree": 1, "disagree": 0}, "mean_difference": -0.55, "mean_absolute_difference_as_percent_of_the_mean_size": 2.1, "mean_absolute_difference_in_changes_between_members_as_percent_of_their_mean_size": 4.5}, "r²SCAN against HSE06": {"on_each_member's_sign": {"agree": 2, "disagree": 0}, "on_each_pair's_order": {"agree": 1, "disagree": 0}, "mean_difference": 5.15, "mean_absolute_difference_as_percent_of_the_mean_size": 20.0, "mean_absolute_difference_in_changes_between_members_as_percent_of_their_mean_size": 11.7}, "PBEsol against HSE06": {"on_each_member's_sign": {"agree": 2, "disagree": 0}, "on_each_pair's_order": {"agree": 1, "disagree": 0}, "mean_difference": -1.7, "mean_absolute_difference_as_percent_of_the_mean_size": 6.6, "mean_absolute_difference_in_changes_between_members_as_percent_of_their_mean_size": 16.2}}}, {"quantity": "the principal hyperfine coupling of ²⁹Si, for the shell and along the axis where it's largest in HSE06, in MHz", "methods_and_checks": ["These are calculated by DFT in VASP, in HSE06, a dielectric-dependent PBE0, r²SCAN and PBEsol, all at HSE06's static structure, with no spin–orbit coupling. Even in the hybrids, a small isotropic part can be off by tens of per cent or more for that reason, as each record's tests on radicals show. Each cell has one k-point. For the same spin density a coupling goes as 1/S. Against measured couplings, HSE06's median error in size was 7% for nuclei other than transition-metal guests' own, which passed our check, and 39% for those, which missed it: d³ and d⁵ ions were too small, and the d⁷ and d⁸ ions of Co, Ni and Cu too large."], "members": [{"member": "O_C, S = 1/2", "note": "on the hexagonal site of C and the quasi-cubic site of Si", "HSE06": -47.5, "DD-PBE0": -46.7, "r²SCAN": -49.8, "PBEsol": -44.4}, {"member": "v_C, S = 1/2", "note": "on the quasi-cubic site of C and the quasi-cubic site of Si", "HSE06": -56.9, "DD-PBE0": -56.1, "r²SCAN": -66.9, "PBEsol": -55.9}], "agreement": {"margin": 1.0, "all methods": {"on_each_member's_sign": {"agree": 2, "disagree": 0}, "on_each_pair's_order": {"agree": 1, "disagree": 0}}, "DD-PBE0 against HSE06": {"on_each_member's_sign": {"agree": 2, "disagree": 0}, "on_each_pair's_order": {"agree": 1, "disagree": 0}, "mean_difference": 0.8, "mean_absolute_difference_as_percent_of_the_mean_size": 1.5, "mean_absolute_difference_in_changes_between_members_as_percent_of_their_mean_size": 0.0}, "r²SCAN against HSE06": {"on_each_member's_sign": {"agree": 2, "disagree": 0}, "on_each_pair's_order": {"agree": 1, "disagree": 0}, "mean_difference": -6.15, "mean_absolute_difference_as_percent_of_the_mean_size": 11.8, "mean_absolute_difference_in_changes_between_members_as_percent_of_their_mean_size": 81.9}, "PBEsol against HSE06": {"on_each_member's_sign": {"agree": 2, "disagree": 0}, "on_each_pair's_order": {"agree": 1, "disagree": 0}, "mean_difference": 2.05, "mean_absolute_difference_as_percent_of_the_mean_size": 3.9, "mean_absolute_difference_in_changes_between_members_as_percent_of_their_mean_size": 22.3}}}]}